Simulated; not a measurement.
{"property": "energy of slip along a plane", "host": "BeSe", "host_structure": "zinc-blende", "slip": "slip by 1/6[1 1 -2] on (1 1 1), in the glide set", "series": ["The slip by 1/6[1 1 -2] on (1 1 1), in the glide set in zinc-blende crystals", "Slip in zinc-blende BeSe"], "definition": "It's the generalised stacking-fault energy: the excess over the perfect crystal, for each unit of area, as the crystal above a plane slips on that below. Its highest value is the unstable fault energy, and isn't a dislocation's Peierls barrier. On the straight path the atoms and the cell relax only along the normal. No atom relaxes along the vector, and the plane keeps its smallest cell, so a lower route may exist.", "method": "r²SCAN, with plane waves and PAW, in a leaning periodic cell of 14 atoms with no vacuum, and one slip plane in its 21 Å. The learned potential PET-MAD mapped 99 shifts, up to 0.7 Å to either side of the straight path. It found no route over 4% lower, and r²SCAN's top fell by under 2% when it was shaken and freed sideways. The plane waves faded out smoothly about a cutoff of 450 eV, with Gaussian smearing of 0.05 eV, and energies are taken to zero width. It was relaxed on 7×7×1 (generalised) k-points, and its energy is on 13×13×1 (generalised). The DFT code's search for lower electronic states ran on each final structure, and included magnetic ones. HSE06, PBEsol and LDA repeated the highest points and the end as single points on r²SCAN's structures, at 300, 300 and 300 eV. The structures were scaled by 0.993 for PBEsol and 0.984 for LDA, which brings the pure host to that functional's own volume. HSE06 took the coarser mesh, and its energies add r²SCAN's change from that to the finer one. There is no spin–orbit coupling, and no vibration or temperature. Neighbours are listed out to 2.73 Å, or to 1.22 times the nearest one's distance if that is more.", "known_errors": "The energy of slip hasn't been checked against measurements. Cells half as long again moved six curves' tops by 0.3% on average. A search on a wider grid, with about four times the points, found no lower unbroken path for any of 20 curves drawn at random.", "geometry_r2SCAN": {"vector_in_the_printed_cells_ang": [1.825, 1.054, 0.0], "its_length_ang": 2.108, "gap_between_the_atomic_planes_ang": 0.745}, "straight_path": {"highest_energy_mJ_per_m2": {"r2SCAN": 983, "HSE06": 1018, "PBEsol": 1059, "LDA": 1115}, "agreement": "The methods agree on the sign. They span 132, or 13% of their mean size.", "its_share_of_the_vector": 0.5, "steepest_slope_r2SCAN_GPa": 15.58, "curve_r2SCAN": {"share_of_the_vector": [0.1, 0.2, 0.3, 0.4, 0.5, 0.6, 0.7, 0.8, 0.9, 1.0], "energy_mJ_per_m2": [163, 479, 759, 928, 983, 932, 770, 501, 196, 38.7], "restoring_stress_GPa": [13.35, 15.15, 10.85, 5.2, 0.08, -4.98, -10.43, -14.58, -12.87, 0.0], "expansion_along_the_normal_ang": [0.03, 0.08, 0.13, 0.16, 0.19, 0.18, 0.15, 0.11, 0.06, 0.04], "gap_on_the_mesh_eV": [2.98, 2.46, 2.13, 2.0, 2.0, 2.07, 2.22, 2.53, 3.01, 3.4], "shortest_distance_across_the_plane_ang": ["Se–Be 2.16", "Se–Be 2.12", "Se–Be 2.10", "Se–Be 2.09", "Se–Be 2.08", "Se–Be 2.09", "Se–Be 2.10", "Se–Be 2.12", "Se–Be 2.16", "Se–Be 2.24"]}, "at_the_highest_point_r2SCAN": {"on_the_coarser_mesh_mJ_per_m2": 988, "nearest_inequivalent_atoms": [{"element": "Se", "height_ang": -3.47, "neighbours_ang": "1 Be at 2.225, 3 Be at 2.238", "bader_charge_e": -1.64}, {"element": "Be", "height_ang": -2.72, "neighbours_ang": "1 Se at 2.214, 3 Se at 2.238", "bader_charge_e": 1.64}, {"element": "Se", "height_ang": -0.5, "neighbours_ang": "2 Be at 2.085, 1 Be at 2.214", "bader_charge_e": -1.64}, {"element": "Be", "height_ang": 0.5, "neighbours_ang": "2 Se at 2.085, 1 Se at 2.192", "bader_charge_e": 1.65}, {"element": "Se", "height_ang": 2.7, "neighbours_ang": "1 Be at 2.192, 3 Be at 2.237", "bader_charge_e": -1.66}, {"element": "Be", "height_ang": 3.44, "neighbours_ang": "1 Se at 2.226, 3 Se at 2.237", "bader_charge_e": 1.64}], "cell_ang": [[3.651, 0.0, 0.0], [1.825, 3.162, 0.0], [-0.913, 1.581, 21.055]], "atoms_ang": ["Be 1.825 1.054 0.289", "Se 1.825 1.054 2.514", "Be 3.651 2.108 3.268", "Se 3.651 2.108 5.494", "Be 1.825 3.162 6.245", "Se 1.825 3.162 8.458", "Be 2.738 1.581 9.465", "Se 2.738 1.581 11.657", "Be 0.913 2.635 12.406", "Se 0.913 2.635 14.632", "Be 2.738 3.689 15.386", "Se 2.738 3.689 17.611", "Be 2.738 1.581 18.365", "Se 2.738 1.581 20.590"]}}, "energy_at_the_straight_path's_end_mJ_per_m2": {"r2SCAN": 38.7, "HSE06": 36.8, "PBEsol": 26.7, "LDA": 28.3}, "perfect_crystal_r2SCAN": {"space_group": "F-43m (216)", "unstrained_cell_to_which_the_indices_refer": {"a_ang": 5.163, "b_ang": 5.163, "c_ang": 5.163, "alpha": 90.0, "beta": 90.0, "gamma": 90.0}, "bulk_modulus_at_fixed_shape_and_sites_GPa": 80, "unstrained_gap_eV": 3.13, "atoms": [{"element": "Be", "neighbours_ang": "4 Se at 2.236", "bader_charge_e": 1.64}, {"element": "Se", "neighbours_ang": "4 Be at 2.236", "bader_charge_e": -1.64}]}, "run_times": ["r²SCAN relaxation of the perfect crystal, in the DFT code (2 atoms): 7 s on 8 vCPUs (AMD EPYC).", "a search of paths of slip on the learned potential PET-MAD (8 atoms): 24 s on 16 vCPUs (AMD EPYC).", "r²SCAN single points of the perfect crystal, in the DFT code (14 atoms): 67 s on 8 vCPUs (Intel Xeon).", "r²SCAN relaxations and single points along a slip, in the DFT code, 2 runs (14 atoms): 79 to 322 s each on 16 vCPUs (Intel Xeon, Intel Xeon 6975P-C).", "HSE06 single points on r²SCAN's structures, in the DFT code (14 atoms): 82 s on 16 vCPUs (AMD EPYC).", "PBEsol search for the perfect crystal's volume, in the DFT code (2 atoms): 4 s on 8 vCPUs (AMD EPYC).", "PBEsol single points on r²SCAN's structures, in the DFT code (14 atoms): 47 s on 16 vCPUs (Intel Xeon).", "LDA search for the perfect crystal's volume, in the DFT code (2 atoms): 4 s on 8 vCPUs (AMD EPYC).", "LDA single points on r²SCAN's structures, in the DFT code (14 atoms): 19 s on 16 vCPUs (AMD EPYC)."]}